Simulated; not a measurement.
{"formula": "Ba4Ti3O10", "space_group": "I4/mmm", "property": "Raman spectrum", "method": {"name": "harmonic modes at Γ, from force constants, Born charges and Raman tensors by perturbation theory in r²SCAN, with Placzek's formula for a powder's areas at 532 nm and 300 K, off resonance", "program": "The DFT code, with our own scripts for the modes, their symmetries and their areas", "known_error": "In our tests on 40 insulators, half of 110 measured Raman lines were met within 1.4%, and nine in ten within 7%; none of those crystals had an imaginary mode at Γ."}, "notes": ["Strongest means of largest area. Widths aren't calculated, and a narrow line may stand taller.", "A mode whose frequency is imaginary or zero has no Raman strength.", "Only a few kinds of bond are examined in naming a mode's motion, so it may also stretch others.", "A negative frequency is an imaginary one.", "The remaining notes are on the crystal's structure and ground state.", "The gap in r²SCAN is typically 20 to 30% too narrow, by our tests."], "caution": "Some of these results are doubtful; see the notes after them.", "structure": {"cell": {"a": 4.002, "c": 29.332}, "sites": [["Ba", "4e", 0, 0, 0.2987], ["Ba", "4e", 0, 0, 0.4325], ["Ti", "2a", 0, 0, 0], ["Ti", "4e", 0, 0, 0.1373], ["O", "4c", 0, 0.5, 0], ["O", "4e", 0, 0, 0.0679], ["O", "4e", 0, 0, 0.2033], ["O", "8g", 0, 0.5, 0.1369]], "relaxed_in": "r²SCAN", "starting_structure": "a guess, made by putting other elements into another crystal's structure, and relaxing or resizing it with learned potentials"}, "values": {"lines_allowed_by_symmetry": 14, "strongest_line_cm-1": null, "strongest_line_percent_of_area": null, "strongest_line_efficiency_1e-9_per_cm_per_sr": null, "total_efficiency_1e-9_per_cm_per_sr": null, "lines": [{"frequency_cm-1": -155, "symmetry": "Eg", "area_percent_of_strongest": null, "kinetic_energy_and_motion": "Ti 57%, O 43%; stretches Ti–O"}, {"frequency_cm-1": 67, "symmetry": "Eg", "area_percent_of_strongest": null, "kinetic_energy_and_motion": "Ba 74%, O 18%"}, {"frequency_cm-1": 107, "symmetry": "Eg", "area_percent_of_strongest": null, "kinetic_energy_and_motion": "Ba 100%"}, {"frequency_cm-1": 108, "symmetry": "A1g", "area_percent_of_strongest": null, "kinetic_energy_and_motion": "Ba 83%"}, {"frequency_cm-1": 154, "symmetry": "A1g", "area_percent_of_strongest": null, "kinetic_energy_and_motion": "Ba 99%"}, {"frequency_cm-1": 175, "symmetry": "Eg", "area_percent_of_strongest": null, "kinetic_energy_and_motion": "O 43%, Ti 31%, Ba 26%"}, {"frequency_cm-1": 215, "symmetry": "A1g", "area_percent_of_strongest": null, "kinetic_energy_and_motion": "Ti 55%, O 29%, Ba 16%"}, {"frequency_cm-1": 278, "symmetry": "Eg", "area_percent_of_strongest": null, "kinetic_energy_and_motion": "O 100%"}, {"frequency_cm-1": 327, "symmetry": "B1g", "area_percent_of_strongest": null, "kinetic_energy_and_motion": "O 100%"}, {"frequency_cm-1": 331, "symmetry": "Eg", "area_percent_of_strongest": null, "kinetic_energy_and_motion": "O 100%"}, {"frequency_cm-1": 461, "symmetry": "A1g", "area_percent_of_strongest": null, "kinetic_energy_and_motion": "O 94%"}, {"frequency_cm-1": 464, "symmetry": "Eg", "area_percent_of_strongest": null, "kinetic_energy_and_motion": "O 96%; stretches Ti–O"}, {"frequency_cm-1": 592, "symmetry": "A1g", "area_percent_of_strongest": null, "kinetic_energy_and_motion": "O 78%, Ti 21%; stretches Ti–O"}, {"frequency_cm-1": 643, "symmetry": "A1g", "area_percent_of_strongest": null, "kinetic_energy_and_motion": "O 87%; stretches Ti–O"}], "optical_modes_by_where_symmetry_allows_them": {"Raman": "6A1g + B1g + 7Eg", "infrared": "7A2u + 9Eu", "neither Raman nor infrared": "2B2u"}, "mean_electronic_permittivity": 5.36}, "ground_state": {"method": "r²SCAN", "program": "dft", "energy_above_hull_meV_per_atom": 7, "magnetic_order": "none"}, "notes_on_the_results": {"notes": ["By the unsettled areas, the line of largest area above 50 cm⁻¹, at 108 cm⁻¹ and of symmetry A1g, has an efficiency of 236 × 10⁻⁹ per cm and steradian, and 35% of the area of all the lines above 50 cm⁻¹. Together, they have 672 × 10⁻⁹ per cm and steradian.", "The line at 461 cm⁻¹ is 85% as strong as the strongest, so a small error could make them change places.", "No strongest line or area counts as a value, since the structure is unstable as calculated.", "In the vibration at 108 cm⁻¹, with the largest move of an atom taken as 0.1 Å, the first-order changes of length include 0.00 to +0.04 Å for Ti–O (1.93 to 2.04 Å long, and changing most at 1.99) and −0.16 to +0.05 Å for Ba–O (2.75 to 2.85 Å long, and changing most at 2.80).", "For the three strongest lines by the unsettled areas, the sites with at least 15% of the kinetic energy are: Ba1 (55%) and Ba2 (28%) in the A1g line at 108 cm⁻¹; O4 (51%) and O3 (40%) in the A1g line at 461 cm⁻¹; O3 (50%) and Ti2 (21%) in the A1g line at 592 cm⁻¹. An element's sites are numbered in the structure's order.", "With a least direct gap of only 2.29 eV in r²SCAN, the Raman strengths are rough, and in our test a gap of 1.2 eV gave ZnO the wrong strongest line. They grow fast as a gap narrows, so any error in the gap shows in them, and a laser of 2.33 eV that is near the real gap, or above it, gives other strengths, by resonance.", "An imaginary frequency means that in r²SCAN the crystal would distort along that vibration. Moving the atoms along the vibration at 203i cm⁻¹ would lower the space group to Imm2 or Fmm2, or further, depending on how its components are combined.", "An imaginary mode, Eu at 203i cm⁻¹, isn't Raman-active, and so isn't among the lines.", "Its harmonic spectrum, by frozen waves, has a mode of 203i cm⁻¹ at Γ, so the crystal may distort at 0 K, and all of this is for the undistorted structure."]}, "run_times": {"this_property": ["r²SCAN DFPT Γ-point phonons, permittivity and Born charges with their ground state (17 atoms, 81 k-points, further k-points of its own for the field's response): 67 s on 16 vCPUs (AMD EPYC).", "r²SCAN DFPT Raman tensors and χ⁽²⁾ with their ground state (17 atoms, 49 k-points, 200-point k-mesh for the density and further k-points of its own for the field's response): 75 s on 16 vCPUs (AMD EPYC).", "Together these used 38 vCPU-minutes."]}}